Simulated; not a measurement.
{"formula": "Al(TeO3)F", "space_group": "P2_1/c", "property": "phonon spectrum", "method": {"name": "harmonic phonons by finite displacements in r²SCAN", "program": "The DFT code for the forces and phonopy 4.13 for the interpolation, with our own scripts for the force constants and sums", "known_error": "In our tests of r²SCAN on insulators without moments, the highest optical frequency at Γ, without any longitudinal shift, was typically 1.3% from the measured one (91 crystals) and the entropy at 298 K 1.2% (62), with nine in ten within about 6 and 4%, but one soft polar mode was 30% too low."}, "notes": ["The force constants are from frozen waves at 8 distinct wavevectors, on a superlattice that is at least 9 Å across.", "The LO–TO splitting is from Born charges and ε∞ found by perturbation theory with r²SCAN.", "The optical frequencies at Γ are without the shift of the longitudinal modes.", "On a superlattice under 10 Å across the displacements may be off by 5% or more, since it has few of the long waves on which they rest.", "The sums over the modes are given whether or not the crystal survives to each temperature, and leave out anharmonicity and thermal expansion.", "An instability between the calculated wavevectors could be missed, as could a weak one to a uniform strain.", "The Debye temperature is that of a Debye spectrum with the same mean frequency, and can lie far from the usual one, which rests on the sound waves.", "The dispersion's lines are in the reciprocal axes of the conventional cell, and run from Γ up to the wave that doubles the primitive cell. A point with * is interpolated, which is least sure for the lowest branches, and can make a real mode imaginary. At ζ = 0 the longitudinal modes have their shift for that direction. On a superlattice under 10 Å across, a low mode with * can be off by half or more, as one was in our test of HfVGe.", "Wavevectors q are in the reciprocal axes of the conventional cell.", "The values leave out spin–orbit coupling.", "The remaining notes are on the crystal's structure and ground state.", "The gap in r²SCAN is typically 20 to 30% too narrow, by our tests.", "With spin–orbit coupling a gap in r²SCAN is usually too narrow, so it needn't be nearer the real one than the gap without."], "structure": {"cell": {"a": 5.051, "b": 4.874, "c": 12.365, "beta": 106.39}, "sites": [["Al", "4e", 0.1043, 0.2466, 0.0669], ["Te", "4e", 0.3225, 0.1925, 0.8316], ["O", "4e", 0.0752, 0.0758, 0.696], ["O", "4e", 0.1102, 0.0627, 0.9296], ["O", "4e", 0.4507, 0.1245, 0.1504], ["F", "4e", 0.226, 0.5596, 0.0105]], "relaxed_in": "r²SCAN", "starting_structure": "a guess, made by putting other elements into another crystal's structure, and relaxing or resizing it with learned potentials"}, "values": {"has_imaginary_modes": false, "highest_frequency_cm-1": 836, "optical_frequencies_at_gamma_cm-1": [85, 92, 93, 106, 131, 132, 151, 158, 158, 164, 178, 186, 208, 212, 213, 222, 222, 234, 255, 268, 272, 273, 275, 283, 289, 298, 314, 318, 327, 332, 339, 350, 353, 369, 372, 384, 387, 409, 411, 420, 435, 453, 460, 462, 466, 496, 502, 503, 504, 518, 532, 534, 555, 566, 570, 585, 629, 631, 682, 709, 717, 720, 728, 731, 788, 789, 803, 808, 823], "highest_longitudinal_frequency_at_gamma_cm-1": 836, "frequencies_at_zone_boundary_cm-1": {"q = (0, 0, 1/2)": [49, 49, 53, 53, 94, 94, 119, 119, 136, 136, 154, 154, 168, 168, 193, 193, 215, 215, 224, 224, 252, 252, 268, 268, 279, 279, 290, 290, 308, 308, 330, 330, 338, 338, 348, 348, 375, 375, 383, 383, 409, 409, 439, 439, 461, 461, 466, 466, 490, 490, 508, 508, 522, 522, 564, 564, 571, 571, 625, 625, 674, 674, 716, 716, 722, 722, 785, 785, 806, 806, 820, 820], "q = (0, 1/2, 1/2)": [79, 79, 105, 105, 112, 112, 132, 132, 132, 132, 143, 143, 187, 187, 201, 201, 211, 211, 228, 228, 247, 247, 253, 253, 287, 287, 299, 299, 302, 302, 331, 331, 334, 334, 354, 354, 370, 370, 390, 390, 392, 392, 430, 430, 463, 463, 478, 478, 481, 481, 521, 521, 543, 543, 549, 549, 585, 585, 621, 621, 652, 652, 712, 712, 721, 721, 753, 753, 817, 817, 823, 823], "q = (0, 1/2, 0)": [79, 79, 104, 104, 112, 112, 121, 121, 137, 137, 152, 152, 191, 191, 194, 194, 212, 212, 232, 232, 234, 234, 268, 268, 278, 278, 293, 293, 312, 312, 329, 329, 338, 338, 354, 354, 366, 366, 387, 387, 395, 395, 431, 431, 458, 458, 470, 470, 494, 494, 526, 526, 540, 540, 555, 555, 570, 570, 624, 624, 654, 654, 710, 710, 726, 726, 750, 750, 817, 817, 823, 823], "q = (1/2, 0, 0)": [83, 84, 101, 103, 109, 113, 130, 130, 130, 143, 153, 163, 170, 186, 186, 196, 203, 208, 219, 234, 239, 244, 262, 268, 272, 276, 290, 292, 297, 312, 321, 329, 329, 340, 350, 358, 372, 374, 382, 386, 405, 417, 444, 449, 462, 465, 468, 472, 497, 504, 506, 508, 530, 539, 544, 548, 559, 576, 580, 610, 654, 669, 695, 727, 733, 739, 793, 799, 804, 806, 810, 822], "q = (1/2, 1/2, 0)": [87, 87, 101, 101, 115, 115, 134, 134, 144, 144, 160, 160, 179, 179, 207, 207, 224, 224, 247, 247, 252, 252, 270, 270, 274, 274, 288, 288, 291, 291, 302, 302, 329, 329, 351, 351, 361, 361, 372, 372, 425, 425, 433, 433, 450, 450, 470, 470, 499, 499, 530, 530, 536, 536, 548, 548, 559, 559, 586, 586, 654, 654, 716, 716, 738, 738, 784, 784, 786, 786, 806, 806], "q = (1/2, 1/2, 1/2)": [88, 88, 98, 98, 124, 124, 129, 129, 148, 148, 159, 159, 176, 176, 200, 200, 233, 233, 242, 242, 254, 254, 262, 262, 281, 281, 288, 288, 290, 290, 304, 304, 324, 324, 355, 355, 361, 361, 380, 380, 413, 413, 438, 438, 451, 451, 471, 471, 503, 503, 509, 509, 542, 542, 557, 557, 570, 570, 576, 576, 654, 654, 716, 716, 738, 738, 785, 785, 785, 785, 805, 805], "q = (1/2, 0, 1/2)": [96, 96, 103, 103, 109, 109, 122, 122, 136, 136, 165, 165, 172, 172, 176, 176, 216, 216, 236, 236, 244, 244, 253, 253, 280, 280, 293, 293, 299, 299, 324, 324, 336, 336, 354, 354, 362, 362, 399, 399, 406, 406, 453, 453, 461, 461, 472, 472, 488, 488, 512, 512, 522, 522, 558, 558, 569, 569, 594, 594, 663, 663, 706, 706, 739, 739, 795, 795, 804, 804, 818, 818]}, "dispersion_cm-1": {"(ζ, 0, 0)": {"ζ = 0": [0, 0, 0, 85, 92, 93, 106, 131, 132, 151, 158, 158, 164, 185, 186, 208, 212, 215, 222, 222, 234, 258, 268, 272, 273, 279, 284, 289, 298, 314, 318, 332, 334, 339, 350, 353, 369, 372, 384, 402, 409, 415, 420, 453, 460, 460, 462, 466, 496, 502, 504, 505, 518, 534, 543, 563, 566, 570, 585, 629, 682, 695, 709, 717, 720, 728, 788, 789, 803, 808, 823, 826], "ζ = 1/4*": [53, 55, 82, 89, 94, 112, 113, 133, 134, 152, 156, 158, 162, 166, 192, 197, 211, 214, 232, 232, 244, 250, 253, 263, 274, 278, 288, 292, 306, 312, 321, 328, 333, 348, 348, 355, 357, 366, 393, 395, 406, 417, 428, 457, 458, 464, 464, 467, 492, 501, 503, 510, 536, 537, 542, 554, 563, 576, 580, 618, 659, 680, 706, 726, 728, 734, 788, 791, 804, 808, 822, 822], "ζ = 1/2": [83, 84, 101, 103, 109, 113, 130, 130, 130, 143, 153, 163, 170, 186, 186, 196, 203, 208, 219, 234, 239, 244, 262, 268, 272, 276, 290, 292, 297, 312, 321, 329, 329, 340, 350, 358, 372, 374, 382, 386, 405, 417, 444, 449, 462, 465, 468, 472, 497, 504, 506, 508, 530, 539, 544, 548, 559, 576, 580, 610, 654, 669, 695, 727, 733, 739, 793, 799, 804, 806, 810, 822]}, "(0, ζ, 0)": {"ζ = 0": [0, 0, 0, 85, 92, 94, 106, 131, 132, 151, 158, 158, 174, 178, 186, 209, 212, 213, 222, 224, 234, 255, 268, 273, 275, 277, 283, 290, 298, 314, 318, 327, 332, 339, 350, 353, 372, 381, 384, 387, 411, 420, 425, 435, 453, 460, 462, 466, 502, 503, 504, 515, 532, 534, 555, 556, 566, 570, 585, 631, 668, 703, 709, 717, 724, 728, 731, 789, 803, 808, 823, 836], "ζ = 1/4*": [49, 62, 75, 96, 98, 100, 116, 130, 140, 146, 153, 157, 184, 193, 196, 200, 208, 209, 213, 229, 234, 235, 256, 273, 278, 283, 285, 292, 295, 320, 327, 329, 341, 349, 360, 361, 370, 373, 375, 388, 401, 405, 417, 437, 449, 458, 465, 484, 485, 494, 519, 524, 534, 541, 555, 556, 571, 576, 588, 639, 660, 671, 708, 717, 724, 729, 735, 771, 810, 812, 826, 832], "ζ = 1/2": [79, 79, 104, 104, 112, 112, 121, 121, 137, 137, 152, 152, 191, 191, 194, 194, 212, 212, 232, 232, 234, 234, 268, 268, 278, 278, 293, 293, 312, 312, 329, 329, 338, 338, 354, 354, 366, 366, 387, 387, 395, 395, 431, 431, 458, 458, 470, 470, 494, 494, 526, 526, 540, 540, 555, 555, 570, 570, 624, 624, 654, 654, 710, 710, 726, 726, 750, 750, 817, 817, 823, 823]}, "(0, 0, ζ)": {"ζ = 0": [0, 0, 0, 92, 92, 93, 106, 131, 132, 151, 158, 158, 164, 179, 186, 208, 212, 214, 222, 222, 234, 257, 268, 272, 273, 283, 289, 298, 299, 314, 318, 332, 335, 339, 350, 353, 369, 372, 384, 387, 409, 414, 420, 453, 460, 462, 466, 467, 496, 502, 503, 504, 518, 534, 538, 566, 570, 585, 620, 629, 667, 682, 709, 717, 720, 728, 784, 789, 803, 808, 816, 823], "ζ = 1/4*": [26, 26, 49, 73, 77, 107, 114, 128, 133, 144, 154, 157, 165, 175, 188, 201, 213, 217, 218, 227, 241, 258, 266, 272, 275, 282, 288, 293, 305, 310, 325, 332, 334, 340, 349, 351, 371, 373, 383, 386, 409, 412, 426, 450, 460, 464, 465, 466, 492, 495, 506, 507, 519, 527, 551, 566, 570, 581, 622, 628, 669, 679, 712, 717, 720, 726, 784, 788, 804, 808, 817, 822], "ζ = 1/2": [49, 49, 53, 53, 94, 94, 119, 119, 136, 136, 154, 154, 168, 168, 193, 193, 215, 215, 224, 224, 252, 252, 268, 268, 279, 279, 290, 290, 308, 308, 330, 330, 338, 338, 348, 348, 375, 375, 383, 383, 409, 409, 439, 439, 461, 461, 466, 466, 490, 490, 508, 508, 522, 522, 564, 564, 571, 571, 625, 625, 674, 674, 716, 716, 722, 722, 785, 785, 806, 806, 820, 820]}}, "density_of_states": {"bin_width_cm-1": 50, "percent_of_modes": [0, 5, 9, 7, 9, 9, 8, 9, 5, 8, 7, 6, 1, 3, 6, 4, 5]}, "mean_frequency_cm-1": 395, "mean_frequency_by_element_cm-1": {"Al": 420, "Te": 193, "O": 469, "F": 348}, "debye_temperature_of_the_mean_frequency_K": 757, "widest_gap_cm-1": 0, "zero_point_energy_meV_per_atom": 73.4, "vibrational_free_energy_meV_per_atom": {"50 K": 73, "100 K": 72, "200 K": 64, "298 K": 50, "600 K": -29, "1000 K": -188}, "vibrational_entropy_J_per_K_mol_atoms": {"50 K": 0.9, "100 K": 3.8, "200 K": 10.9, "298 K": 17.3, "600 K": 31.9, "1000 K": 43.9}, "isochoric_heat_capacity_J_per_K_mol_atoms": {"50 K": 2.2, "100 K": 6.7, "200 K": 14.0, "298 K": 18.2, "600 K": 22.8, "1000 K": 24.1}, "isochoric_specific_heat_at_298_K_J_per_g_K": 0.493, "mean_on_site_force_constant_N_per_m": {"Al": 317, "Te": 473, "O": 254, "F": 154}, "rms_displacement_along_one_axis_at_298_K_Å": {"Al": 0.068, "Te": 0.065, "O": 0.085, "F": 0.081}, "rms_displacement_along_one_axis_at_0_K_Å": {"Al": 0.044, "Te": 0.032, "O": 0.056, "F": 0.055}, "rms_displacement_by_axis_at_298_K_Å": {"Al": {"a": 0.075, "b": 0.066, "c": 0.065}, "Te": {"a": 0.066, "b": 0.071, "c": 0.061}, "O": {"a": 0.089, "b": 0.087, "c": 0.08}, "F": {"a": 0.082, "b": 0.079, "c": 0.086}}}, "ground_state": {"method": "r²SCAN", "program": "dft", "energy_above_hull_meV_per_atom": 0, "magnetic_order": "none"}, "notes_on_the_results": {"notes": ["The zone's boundary is listed only where a wave doubles the cell. The softest mode there has 62% of its kinetic energy on Te, 20% on O and 11% on Al.", "The spectrum has no gap wider than 6 cm⁻¹."]}, "run_times": {"this_property": ["r²SCAN single point (24 atoms, 64 k-points): 19 s on 4 vCPUs (AMD EPYC).", "r²SCAN single point, 162 runs: from 8 s (24 atoms, 64 k-points) to 30 s (48 atoms, 32 k-points) on 16 vCPUs (AMD EPYC), summing to 52 min.", "r²SCAN DFPT permittivity and Born charges with their ground state (24 atoms, 32 k-points, further k-points of its own for the field's response): 16 s on 16 vCPUs (AMD EPYC).", "phonopy, phonon spectrum and thermal properties from given force constants (24 atoms): 6 s on 4 vCPUs (AMD EPYC).", "phonopy, phonon density of states from given force constants (24 atoms): 3 s on 4 vCPUs (AMD EPYC).", "phonopy, phonon dispersion from given force constants (24 atoms): 2 s on 4 vCPUs (AMD EPYC).", "Together these used 14 vCPU-hours."]}}